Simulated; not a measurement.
{"material": "P6₃/mmc ZrNi₃(10-10) on P6₃/mmc GaSe(0001)", "family": "metals on semiconductors and insulators", "design": {"substrate": "GaSe P6_3/mmc", "film": "ZrNi3", "fit": 1}, "method": "One abrupt interface between two stoichiometric slabs in vacuum, at 0 K, with the film strained to the substrate. Indices are on the axes of each space group's standard setting. Each crystal was relaxed beforehand in r²SCAN+rVV10 in VASP. The learned potential PET-MAD ranked its faces and endings, and with D3 chose the arrangement, and but for magnetic metals and some other magnets set the film's thinning and inner displacements and each slab's far face, which DFT holds as they are. r²SCAN+rVV10 in our DFT code (PAW, 480 eV, dipole correction) relaxed up to 6 Å on each side of the interface, and the same atoms of each slab alone, for up to three pairs of endings. The values are those of the pair with the highest work of separation less the cost of its two cuts, which is the potential's less what the bare slabs gain in DFT. Band edges are those of the unstrained bulk crystals in HSE06, plus any spin–orbit shift from r²SCAN in VASP, lined up by the atoms' potentials in each slab's middle, and followed to the interface along any field there.", "check_against_measurements": {"summary": "The barriers were compared with published measurements on 249 pairs, whatever face was measured and with a pair's two barriers related by its measured gap, and were 0.45 eV off for electrons and 0.53 for holes (root mean square), with the largest misses on wide gaps. Their differences between two substrates under one metal beat predicting none, though for electrons only narrowly without the gaps of over 5 eV, but those between two metals on one substrate didn't: they were 0.44 eV off against 0.38, though 70% of those measured at 0.2 eV or more had the right sign. The works were compared with those of 62 pairs, mostly from liquid drops on ceramics or glass and then raised by 28% (the median by which the solid metals' calculated surface energies exceed their liquids' measured surface tensions), and were 0.76 J/m² too high on average, most of all on nitrides, SiC and diamond, and their differences were worse than predicting none (1.04 against 0.54 J/m²). The dipole is unchecked. Where two metals' barriers were calculated to differ by 0.65 eV or more, the measured difference was typically a third of that, so a ranking of metals is the calculation's, and may not hold in real contacts. The 25 electron barriers that were calculated at 0.6 eV or less, with 1.5 eV or more for holes, were 0.5 eV too low on average. About a fifth of the library was added after this comparison: most of its magnets, ordered alloys and semimetals, every crystal of over 24 atoms, and those with Pr, Nd or a noble gas. Eleven electron barriers with those metals, seven of them Cr's, were then 0.77 eV off, or 0.43 without Cr on BN, which was 2.2 eV too low. Three more were stopped unfinished.", "properties": {"electron barrier": {"bar": "missed, with an error in a change of substrate of 0.63 eV, against a bar of 0.40 and 1.31 for predicting no change", "least_change_taken_as_resolved": "0.65 eV"}, "hole barrier": {"bar": "missed, with an error in a change of substrate of 0.80 eV, against a bar of 0.40 and 1.71 for predicting no change", "least_change_taken_as_resolved": "0.8 eV"}}, "failed": {"a barrier's change between two metals on one substrate": "an error of 0.44 eV, against a bar of 0.40 and 0.38 for predicting no change", "work of separation": "an error in a change of 1.04 J/m², against a bar of 0.45 and 0.54 for predicting no change"}}, "known_limit": "Against measurements of liquid metals on crystals with a gap, this method's works of separation did worse than predicting no change. They are those of ideal, clean faces, and can be many times the measured ones, above all on diamond, SiC and nitrides.", "warnings": ["Nothing tests how far the two crystals would react in time, or whether this interface could be grown. Other faces, endings or oxygen contents can give very different values."], "substrate": {"formula": "GaSe", "space_group": "P6_3/mmc", "lattice_lengths_A": [3.757, 3.757, 16.024], "face": "(0001)", "cells_in_the_ending": 1, "outer_planes_before_relaxing": "Se, Ga at 1.2 Å", "on_the_relaxed_bare_face": "each element's outermost atom lies at a depth of 0.0 Å for Se and 1.2 Å for Ga", "hse06_gap_eV": 1.79, "r2scan_rvv10_gap_without_spin_orbit_coupling_eV": 1.41, "spin_orbit_coupling_included": true, "bare_ionisation_energy_eV": 5.44, "bare_electron_affinity_eV": 3.64}, "film": {"formula": "ZrNi3", "space_group": "P6_3/mmc", "lattice_lengths_A": [5.248, 5.248, 4.263], "face": "(10-10)", "cells_in_the_ending": 1, "outer_planes_before_relaxing": "ZrNi, Ni₂ at 0.8 Å, Ni₂ at 2.2 Å, ZrNi at 3.0 Å", "on_the_relaxed_bare_face": "each element's outermost atom lies at a depth of 0.0 Å for Zr and 0.2 Å for Ni", "note": "The lattice lengths are the unstrained crystal's, and the bare levels the strained film's.", "bare_work_function_eV": 3.88}, "fit": "4 cells of ZrNi₃(10-10) on 7 of GaSe(0001), with [1-21-3] along [1-100], in 85.6 Å² and 180 atoms; the film is strained by +0.5% and −4.9% in the plane and +2.6% along its normal", "values": {"electron_barrier_eV": 0.63, "hole_barrier_eV": 1.17, "work_of_separation_J_per_m2": 0.92, "shortest_distance_across_A": 2.34, "interface_dipole_eV": -0.39}, "standard_errors": {}, "definitions": {"electron_barrier_eV": "The substrate's conduction edge less the Fermi level.", "hole_barrier_eV": "The Fermi level less the substrate's valence edge.", "work_of_separation_J_per_m2": "The energy to part the interface into two relaxed slabs, with the film still strained.", "shortest_distance_across_A": "The shortest distance between an atom of the substrate and one of the film.", "interface_dipole_eV": "How far joining raises the film's levels against the substrate's, from where a common vacuum level puts them."}, "search": ["the learned potential PET-MAD, with D3's dispersion, relaxed 32 placings of 2 pairs of endings, and has a work of separation of 1.02 J/m² for this one", "GaSe ends, before relaxing and in one cell of its face, in Se, Ga at 1.2 Å", "ZrNi₃ ends, before relaxing and in one cell of its face, in ZrNi, Ni₂ at 0.8 Å, Ni₂ at 2.2 Å, ZrNi at 3.0 Å"], "other_endings": ["in the same DFT with ZrNi₃ ending in Ni₂, ZrNi at 0.8 Å, ZrNi at 2.4 Å, which ranks 0.17 J/m² behind: electron barrier 0.68 eV, hole barrier 1.11 eV, dipole +0.59 eV and work of separation 0.88 J/m², with a bare work function of 4.91 eV for ZrNi₃ and Ni–Se nearest across (its joined cell's furthest atom, of Ni, moved 0.63 Å)"], "bonding": "shortest distance across 2.34 Å (Ni–Se, the film's atom first); contacts within 1.17 times their covalent radii and 0.7 Å of both atoms' shortest: Ni–Se 4.7 per nm² at 2.34–2.42 Å, Zr–Se 7.0 per nm² at 2.73–3.30 Å, Zr–Ga 1.2 per nm² at 3.46 Å", "structure": {"cell_A": [[0.0, 6.508, 0.0], [-13.151, -3.254, 0.0], [0.0, 0.0, 50.4]], "symbols": "Se Ga Ga Se Se Ga Ga Se Se Ga Ga Se Se Ga Ga Se Se Ga Ga Se Se Ga Ga Se Se Ga Ga Se Se Ga Ga Se Se Ga Ga Se Se Ga Ga Se Se Ga Ga Se Se Ga Ga Se Se Ga Ga Se Se Ga Ga Se Se Ga Ga Se Se Ga Ga Se Se Ga Ga Se Se Ga Ga Se Se Ga Ga Se Se Ga Ga Se Se Ga Ga Se Zr Ni Ni Ni Ni Ni Ni Zr Zr Ni Ni Ni Ni Ni Ni Zr Zr Ni Ni Ni Ni Ni Ni Zr Zr Ni Ni Ni Ni Ni Ni Zr Zr Ni Ni Ni Ni Ni Ni Zr Zr Ni Ni Ni Ni Ni Ni Zr Zr Ni Ni Ni Ni Ni Ni Zr Zr Ni Ni Ni Ni Ni Ni Zr Zr Ni Ni Ni Ni Ni Ni Zr Zr Ni Ni Ni Ni Ni Ni Zr Zr Ni Ni Ni Ni Ni Ni Zr Zr Ni Ni Ni Ni Ni Ni Zr", "substrate_atoms": 84, "positions_from_the_learned_potential_A": [[-11.27, 2.17, 7.42], [-9.4, 1.09, 8.59], [-9.39, 1.08, 11.03], [-11.27, 2.17, 12.19], [-9.39, 1.08, 15.45], [-11.27, 2.17, 16.61], [-11.27, 2.17, 19.04], [-9.39, 1.08, 20.2], [-11.27, 2.17, 23.46], [-9.42, 1.08, 24.63], [-9.56, 0.9, 27.13], [-11.42, 2.03, 28.5], [-7.52, 2.17, 7.42], [-5.64, 1.09, 8.59], [-5.64, 1.08, 11.03], [-7.52, 2.17, 12.19], [-5.64, 1.08, 15.45], [-7.52, 2.17, 16.61], [-7.52, 2.17, 19.04], [-5.64, 1.08, 20.2], [-7.52, 2.17, 23.46], [-5.61, 1.08, 24.62], [-5.39, 1.14, 27.1], [-7.51, 2.13, 27.94], [-9.39, -1.08, 7.42], [-7.52, 4.34, 8.59], [-7.51, 4.34, 11.03], [-9.39, -1.08, 12.19], [-7.52, 4.34, 15.45], [-9.39, -1.08, 16.61], [-9.39, -1.08, 19.04], [-7.52, 4.34, 20.2], [-9.39, -1.08, 23.46], [-7.52, 4.37, 24.59], [-7.43, 4.42, 27.06], [-9.37, -1.34, 28.43], [-3.76, 2.17, 7.42], [-1.88, 1.09, 8.59], [-1.88, 1.08, 11.03], [-3.76, 2.17, 12.19], [-1.88, 1.08, 15.45], [-3.76, 2.17, 16.61], [-3.76, 2.17, 19.04], [-1.88, 1.08, 20.2], [-3.76, 2.17, 23.46], [-1.89, 1.09, 24.57], [-1.9, 1.14, 27.0], [-3.59, 2.28, 28.48], [-5.64, -1.08, 7.42], [-3.76, 4.34, 8.59], [-3.76, 4.34, 11.03], [-5.64, -1.08, 12.19], [-3.76, 4.34, 15.45], [-5.64, -1.08, 16.61], [-5.64, -1.08, 19.04], [-3.76, 4.34, 20.2], [-5.64, -1.08, 23.46], [-3.76, 4.34, 24.6], [-3.83, 4.36, 27.09], [-5.69, -0.93, 28.45], [-0.0, 2.17, 7.42], [-11.27, -2.17, 8.59], [-11.27, -2.17, 11.03], [0.0, 2.17, 12.19], [-11.27, -2.17, 15.45], [0.0, 2.17, 16.61], [0.0, 2.17, 19.04], [-11.27, -2.17, 20.2], [0.0, 2.17, 23.46], [-11.27, -2.19, 24.62], [-11.24, -2.35, 27.09], [-13.1, -1.18, 28.21], [-1.88, 5.43, 7.42], [-0.0, 4.34, 8.59], [-13.15, 1.08, 11.03], [-1.88, 5.42, 12.19], [0.0, 4.34, 15.45], [-1.88, 5.42, 16.61], [-1.88, 5.42, 19.04], [0.0, 4.34, 20.2], [-1.88, 5.42, 23.46], [-0.0, 4.34, 24.61], [-0.03, 4.31, 27.08], [-1.91, 5.49, 28.23], [-2.52, 5.88, 42.98], [-0.88, 3.84, 42.81], [-5.06, -0.75, 42.19], [-3.27, 3.56, 42.19], [-1.66, 4.8, 40.75], [-3.39, 0.45, 40.75], [-2.52, 2.63, 40.02], [-4.17, 4.66, 39.93], [-4.17, 1.4, 38.36], [-2.52, 5.88, 38.23], [-3.4, 3.71, 37.51], [-4.93, -0.9, 37.51], [-3.29, 0.32, 36.1], [-1.76, 4.93, 36.1], [-4.17, 4.66, 35.39], [-2.52, 2.62, 35.24], [-2.52, 5.87, 33.69], [-0.88, 3.84, 33.58], [-5.04, -0.79, 32.85], [-3.29, 3.55, 32.83], [-1.61, 4.75, 31.42], [-3.43, 0.44, 31.46], [-5.83, 0.12, 30.71], [-4.11, 4.66, 30.62], [-5.81, 3.44, 42.98], [-4.16, 1.4, 42.81], [-8.35, 3.32, 42.19], [-6.56, 1.12, 42.19], [-4.94, 2.36, 40.75], [-6.68, 4.51, 40.75], [-5.81, 0.18, 40.02], [-7.46, 2.22, 39.93], [-7.46, -1.04, 38.36], [-5.81, 3.44, 38.23], [-6.69, 1.27, 37.51], [-8.22, 3.17, 37.51], [-6.58, 4.38, 36.1], [-5.05, 2.49, 36.1], [-7.45, 2.22, 35.39], [-5.81, 0.18, 35.25], [-5.81, 3.43, 33.7], [-4.16, 1.39, 33.59], [-8.35, 3.34, 32.86], [-6.56, 1.1, 32.86], [-4.95, 2.32, 31.44], [-6.7, 4.51, 31.46], [-9.1, -2.22, 30.71], [-7.46, 2.21, 30.66], [-9.1, 1.0, 42.98], [-7.45, -1.04, 42.81], [-11.63, 0.88, 42.19], [-9.85, -1.32, 42.19], [-8.23, -0.08, 40.75], [-9.96, 2.07, 40.75], [-9.1, 4.25, 40.02], [-10.74, -0.22, 39.93], [-10.74, 3.03, 38.36], [-9.1, 1.0, 38.23], [-9.98, -1.17, 37.51], [-11.51, 0.73, 37.51], [-9.86, 1.94, 36.1], [-8.34, 0.05, 36.1], [-10.75, -0.22, 35.38], [-9.1, 4.25, 35.26], [-9.1, 1.01, 33.7], [-7.45, -1.04, 33.61], [-11.63, 0.88, 32.85], [-9.87, -1.29, 32.86], [-8.21, -0.09, 31.47], [-9.97, 2.13, 31.47], [-12.32, 1.87, 30.71], [-10.74, -0.19, 30.65], [-12.38, -1.44, 42.98], [-10.74, 3.03, 42.81], [-1.77, 1.69, 42.19], [-13.14, 2.75, 42.19], [-11.52, -2.52, 40.75], [-0.1, 2.89, 40.75], [-12.39, 1.81, 40.02], [-0.88, 0.59, 39.93], [-0.88, 3.84, 38.36], [-12.39, -1.44, 38.23], [-0.12, 6.15, 37.51], [-1.64, 1.54, 37.51], [-0.0, 2.76, 36.1], [-11.62, -2.39, 36.1], [-0.88, 0.59, 35.39], [-12.39, 1.81, 35.25], [-12.4, -1.44, 33.7], [-10.76, 3.05, 33.6], [-1.75, 1.67, 32.81], [-0.01, 6.02, 32.82], [-11.5, -2.49, 31.47], [-0.12, 2.92, 31.42], [-2.59, 2.57, 30.69], [-0.89, 0.59, 30.56]], "relaxed_positions_A": [[-11.27, 2.17, 7.42], [-9.4, 1.09, 8.59], [-9.39, 1.08, 11.03], [-11.27, 2.17, 12.19], [-9.39, 1.08, 15.45], [-11.27, 2.17, 16.61], [-11.27, 2.17, 19.04], [-9.39, 1.08, 20.2], [-11.27, 2.17, 23.46], [-9.4, 1.08, 24.66], [-9.6, 0.86, 27.15], [-11.5, 2.04, 28.56], [-7.52, 2.17, 7.42], [-5.64, 1.09, 8.59], [-5.64, 1.08, 11.03], [-7.52, 2.17, 12.19], [-5.64, 1.08, 15.45], [-7.52, 2.17, 16.61], [-7.52, 2.17, 19.04], [-5.64, 1.08, 20.2], [-7.52, 2.17, 23.46], [-5.62, 1.07, 24.63], [-5.4, 1.21, 27.08], [-7.54, 2.16, 27.87], [-9.39, -1.08, 7.42], [-7.52, 4.34, 8.59], [-7.51, 4.34, 11.03], [-9.39, -1.08, 12.19], [-7.52, 4.34, 15.45], [-9.39, -1.08, 16.61], [-9.39, -1.08, 19.04], [-7.52, 4.34, 20.2], [-9.39, -1.08, 23.46], [-7.52, 4.36, 24.6], [-7.44, 4.49, 27.05], [-9.39, -1.44, 28.51], [-3.76, 2.17, 7.42], [-1.88, 1.09, 8.59], [-1.88, 1.08, 11.03], [-3.76, 2.17, 12.19], [-1.88, 1.08, 15.45], [-3.76, 2.17, 16.61], [-3.76, 2.17, 19.04], [-1.88, 1.08, 20.2], [-3.76, 2.17, 23.46], [-1.89, 1.1, 24.58], [-1.96, 1.18, 27.0], [-3.57, 2.29, 28.61], [-5.64, -1.08, 7.42], [-3.76, 4.34, 8.59], [-3.76, 4.34, 11.03], [-5.64, -1.08, 12.19], [-3.76, 4.34, 15.45], [-5.64, -1.08, 16.61], [-5.64, -1.08, 19.04], [-3.76, 4.34, 20.2], [-5.64, -1.08, 23.46], [-3.77, 4.34, 24.64], [-3.9, 4.33, 27.13], [-5.72, -0.83, 28.49], [-0.0, 2.17, 7.42], [-11.27, -2.17, 8.59], [-11.27, -2.17, 11.03], [0.0, 2.17, 12.19], [-11.27, -2.17, 15.45], [0.0, 2.17, 16.61], [0.0, 2.17, 19.04], [-11.27, -2.17, 20.2], [0.0, 2.17, 23.46], [-11.26, -2.19, 24.63], [-11.22, -2.38, 27.1], [-13.11, -1.18, 28.16], [-1.88, 5.43, 7.42], [-0.0, 4.34, 8.59], [-13.15, 1.08, 11.03], [-1.88, 5.42, 12.19], [0.0, 4.34, 15.45], [-1.88, 5.42, 16.61], [-1.88, 5.42, 19.04], [0.0, 4.34, 20.2], [-1.88, 5.42, 23.46], [0.0, 4.34, 24.62], [-0.06, 4.34, 27.08], [-1.95, 5.52, 28.2], [-2.51, 5.88, 42.93], [-0.87, 3.84, 42.76], [-5.05, -0.75, 42.14], [-3.27, 3.56, 42.14], [-1.65, 4.8, 40.7], [-3.38, 0.45, 40.7], [-2.52, 2.62, 39.97], [-4.16, 4.66, 39.88], [-4.16, 1.4, 38.32], [-2.52, 5.88, 38.18], [-3.39, 3.71, 37.47], [-4.92, -0.9, 37.47], [-3.28, 0.32, 36.06], [-1.75, 4.93, 36.05], [-4.16, 4.65, 35.33], [-2.52, 2.62, 35.21], [-2.51, 5.87, 33.65], [-0.87, 3.84, 33.57], [-5.01, -0.8, 32.82], [-3.29, 3.57, 32.83], [-1.61, 4.76, 31.42], [-3.41, 0.44, 31.43], [-5.82, 0.13, 30.71], [-4.09, 4.65, 30.57], [-5.8, 3.44, 42.93], [-4.16, 1.4, 42.76], [-8.34, 3.32, 42.14], [-6.55, 1.12, 42.14], [-4.94, 2.36, 40.7], [-6.67, 4.51, 40.7], [-5.8, 0.18, 39.97], [-7.45, 2.22, 39.88], [-7.45, -1.04, 38.32], [-5.8, 3.44, 38.18], [-6.68, 1.27, 37.47], [-8.21, 3.16, 37.47], [-6.57, 4.38, 36.06], [-5.04, 2.49, 36.05], [-7.45, 2.22, 35.34], [-5.8, 0.18, 35.21], [-5.81, 3.42, 33.65], [-4.16, 1.39, 33.56], [-8.33, 3.33, 32.83], [-6.56, 1.1, 32.82], [-4.94, 2.33, 31.4], [-6.68, 4.5, 31.43], [-9.1, -2.24, 30.72], [-7.47, 2.2, 30.6], [-9.09, 1.0, 42.93], [-7.44, -1.04, 42.76], [-11.63, 0.88, 42.14], [-9.84, -1.32, 42.14], [-8.22, -0.08, 40.7], [-9.95, 2.07, 40.7], [-9.09, 4.25, 39.97], [-10.73, -0.22, 39.88], [-10.73, 3.03, 38.32], [-9.09, 1.0, 38.18], [-9.97, -1.17, 37.47], [-11.5, 0.72, 37.47], [-9.86, 1.94, 36.06], [-8.33, 0.05, 36.05], [-10.74, -0.22, 35.33], [-9.09, 4.25, 35.22], [-9.08, 1.01, 33.65], [-7.44, -1.04, 33.58], [-11.6, 0.87, 32.84], [-9.88, -1.28, 32.84], [-8.2, -0.1, 31.44], [-9.97, 2.12, 31.44], [-12.34, 1.86, 30.73], [-10.75, -0.19, 30.61], [-12.38, -1.44, 42.93], [-10.73, 3.03, 42.76], [-1.76, 1.69, 42.14], [-13.13, 2.75, 42.14], [-11.51, -2.52, 40.7], [-0.09, 2.89, 40.7], [-12.38, 1.81, 39.97], [-0.87, 0.59, 39.88], [-0.87, 3.84, 38.32], [-12.38, -1.44, 38.18], [-0.11, 6.15, 37.47], [-1.64, 1.54, 37.47], [0.01, 2.76, 36.06], [-11.61, -2.39, 36.05], [-0.87, 0.59, 35.34], [-12.38, 1.81, 35.21], [-12.39, -1.44, 33.65], [-10.74, 3.04, 33.59], [-1.74, 1.67, 32.81], [-0.0, 6.02, 32.81], [-11.5, -2.5, 31.45], [-0.12, 2.92, 31.41], [-2.54, 2.59, 30.73], [-0.87, 0.59, 30.53]], "largest_force_eV_per_A": 0.051}, "run_times": ["structure search with the learned potential PET-MAD and D3 (180 atoms): 342 s on 16 vCPUs (AMD EPYC).", "r²SCAN+rVV10 potentials and edges of a bulk crystal in our DFT code (8 atoms): 7 s on 16 vCPUs (Intel Xeon).", "HSE06 band edges of a bulk crystal in our DFT code (8 atoms): 7 s on 16 vCPUs (AMD EPYC).", "r²SCAN+rVV10 relaxation of a slab in our DFT code, 5 runs (84 to 180 atoms): 145 to 3,156 s each on 16 vCPUs (Intel Xeon).", "r²SCAN+rVV10 single point of a slab in our DFT code, 2 runs (180 atoms): 860 to 875 s each on 60 vCPUs (Intel Xeon).", "r²SCAN+rVV10 single point of a slab in our DFT code, 3 runs (84 to 96 atoms): 219 to 452 s each on 16 vCPUs (Intel Xeon)."]}